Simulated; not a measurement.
{"property": "ideal tensile strength", "host": "Ge3N4", "host_structure": "β-Si3N4-type", "load": "tension along [0 0 0 1]", "series": ["Ideal strengths of β-Si3N4-type Ge3N4", "The ideal strength of β-Si3N4-type crystals in tension along [0 0 0 1]"], "definition": "The crystal is stretched along [0 0 0 1], which is z, with its atoms and the other five stresses relaxed. The x axis is along [2 -1 -1 0]. The ideal strength is the first peak of the true stress against the engineering strain, along a path that keeps the cell's periodicity and the symmetry that the load leaves. It is an upper bound for a crystal with no defects, and real ones usually fail far below it.", "method": "r²SCAN, PBEsol and RPBE each relaxed the crystal and followed its own path, in VASP 6.6.1 (a patched build), in a cell of 14 atoms with 120 k-points and Gaussian smearing of 0.07 eV. All values are from plane waves to 600 eV and the PAW datasets Ge_d_GW and N_GW_new. Stresses were corrected for the basis's Pulay stress. An optimiser of ours relaxed whatever the load's symmetry leaves free, until what was left should change the stress by about 1% or 0.02 GPa, though a point, even the peak, can be some 6% high where the crystal is about to give way. The highest point was then nudged, within that symmetry, and relaxed again more tightly. A fall of under 2% or 0.03 GPa isn't counted as a peak. The peak is the highest calculated point, so its strain can be off by half a step, and its stress can be about 2% low. HSE06 is a single point at r²SCAN's peak, on 20 k-points. Its stress is the slope of its energy along that path, with r²SCAN's change to the finer mesh added, so it only estimates its own peak. The runs had no spin, and at the highest stress a start from parallel moments found no lower state. r²SCAN's path was tested near its highest stress, and further back if it was unstable there. The test took the phonons by finite displacements (Phonopy), at the 2 wavevectors of a supercell of 28 atoms with 21 k-points, and long waves in every direction from the elastic constants under that stress. It misses instabilities at other wavevectors, and any that has healed by that strain. Wavevectors are in the conventional cell's reciprocal vectors. Gaps are those on the k-mesh. There is no spin–orbit coupling, zero-point motion or temperature.", "known_errors": "On the cases calculated so far, the main method missed its check against published measurements, most of them taken from abstracts or at second hand: the limit in tension should be at least the strength of the best whiskers, nanowires and sheets, and was 2.4 times that at the median of 31 axes. But it was over 10% below in 5, mostly fcc metals along [1 1 0], whose measurements are themselves doubtful. Over all, the order was right in 84% of the pairs whose measurements differ by over 30%. In a sample of cases, a finer k-mesh with less smearing moved most peaks by under 1%, but several metals' by up to 7%. Where a curve pauses, the mesh can also decide whether that pause counts as the first peak, and so change the value severalfold. Single points in a second code, our DFT code, on the same structures gave most peak stresses within 2%, and all over 1 GPa within 6%. Where PBEsol's peak was estimated in the same way as HSE06's, as a test, it missed that functional's own by 1% at the median, but by over 10% in a few cases.", "peak_stress_GPa": {"r2SCAN": 38.5, "PBEsol": 34.7, "RPBE": 31.1, "HSE06": 42.0}, "agreement": "The methods span 10.9 GPa, or 30% of their mean size.", "strain_at_the_peak_percent": {"r2SCAN": 22.5, "PBEsol": 20.0, "RPBE": 22.5}, "how_the_path_ends": {"r2SCAN, PBEsol and RPBE": "The stress passes through a smooth peak."}, "earlier_instability": "In r²SCAN no tested phonon or long wave is clearly unstable at a strain of 17.5%, where the stress is 98% of its highest.", "peak_stress_over_modulus_under_this_load_r2SCAN": 0.099, "unstrained_crystal": {"space_group": "P6_3/m (176)", "conventional_cell_to_which_the_indices_refer": {"r2SCAN": {"a_ang": 8.057, "c_ang": 3.087, "gamma": 120.0}, "PBEsol": {"a_ang": 8.053, "c_ang": 3.083, "gamma": 120.0}, "RPBE": {"a_ang": 8.175, "c_ang": 3.131, "gamma": 120.0}}, "modulus_under_this_load_from_the_elastic_constants_r2SCAN_GPa": 390, "the_same_from_a_parabola_through_the_path's_first_three_points_r2SCAN_GPa": 391, "structure_r2SCAN": {"cell_ang": [[8.057, 0.0, 0.0], [-4.029, 6.978, 0.0], [0.0, 0.0, 3.087]], "atoms_ang": ["Ge -1.706 5.331 0.772", "Ge 0.265 2.835 0.772", "Ge 1.441 5.790 0.772", "Ge 5.734 1.647 2.316", "Ge 3.764 4.143 2.316", "Ge 2.588 1.188 2.316", "N 2.553 0.188 0.772", "N 6.618 2.118 0.772", "N 2.914 4.673 0.772", "N 1.475 6.790 2.316", "N -2.590 4.860 2.316", "N 1.114 2.305 2.316", "N 0.000 4.652 0.772", "N 4.029 2.326 2.316"]}}, "path_r2SCAN": {"columns": ["strain_percent", "stress_GPa", "energy_meV_per_atom", "volume_change_percent", "strain_along_x_percent", "strain_along_y_percent", "the_Ge–N_bond_that_stretches_most_ang", "gap_eV"], "rows": ["0.0 | 0.0 | 0.0 | 0.0 | 0.0 | 0.0 | 1.84 | 2.56", "1.0 | 3.82 | 1.5 | 0.6 | -0.2 | -0.2 | 1.848 | 2.52", "2.5 | 9.21 | 9.0 | 1.5 | -0.5 | -0.5 | 1.86 | 2.39", "5.0 | 17.1 | 34.4 | 3.0 | -1.0 | -1.0 | 1.881 | 2.09", "7.5 | 23.6 | 73.0 | 4.3 | -1.5 | -1.5 | 1.903 | 1.77", "10.0 | 28.9 | 122.1 | 5.5 | -2.0 | -2.0 | 1.925 | 1.45", "12.5 | 32.9 | 179.2 | 6.8 | -2.6 | -2.6 | 1.949 | 1.14", "15.0 | 35.9 | 242.1 | 7.8 | -3.2 | -3.2 | 1.972 | 0.86", "17.5 | 37.7 | 308.2 | 8.8 | -3.8 | -3.8 | 1.995 | 0.61", "20.0 | 38.4 | 375.7 | 8.9 | -4.7 | -4.7 | 2.014 | 0.42", "22.5 | 38.5 | 442.7 | 9.1 | -5.6 | -5.6 | 2.034 | 0.22", "25.0 | 37.7 | 507.2 | 9.0 | -6.6 | -6.6 | 2.055 | 0.0"]}, "tests_of_stability_r2SCAN": {"columns": ["strain_percent", "lowest_phonon", "stiffness_of_the_softest_long_wave_GPa"], "rows": ["17.5 | 2.77 THz at Γ | 27.0"]}, "path_PBEsol_strain_percent_and_stress_GPa": "0.0 0.04; 1.0 3.66; 2.5 8.7; 5.0 16.1; 7.5 22.1; 10.0 27.0; 12.5 30.6; 15.0 33.0; 17.5 34.5; 20.0 34.7; 22.5 34.5; 25.0 31.4", "path_RPBE_strain_percent_and_stress_GPa": "0.0 0.0; 1.0 3.32; 2.5 7.86; 5.0 14.6; 7.5 20.0; 10.0 24.2; 12.5 27.3; 15.0 29.5; 17.5 30.7; 20.0 31.1; 22.5 31.1; 25.0 30.9; 27.5 28.2", "at_the_highest_stress_r2SCAN": {"space_group": "P6_3/m (176)", "stresses_xx_yy_zz_yz_xz_xy_GPa_tension_positive": [0.03, 0.03, 38.5, 0.0, 0.0, 0.0], "bonds_in_the_cell_with_their_lengths_unstrained_and_here_ang": ["12 Ge–N: 1.84 to 2.03", "6 Ge–N: 1.84 to 1.84", "6 Ge–N: 1.85 to 1.82"], "structure": {"cell_ang": [[7.602, 0.0, 0.0], [-3.801, 6.584, 0.0], [0.0, 0.0, 3.782]], "atoms_ang": ["Ge -1.679 5.135 0.945", "Ge 0.194 2.562 0.945", "Ge 1.485 5.471 0.945", "Ge 5.480 1.449 2.836", "Ge 3.607 4.022 2.836", "Ge 2.316 1.113 2.836", "N 2.241 0.367 0.945", "N 6.164 1.757 0.945", "N 2.999 4.459 0.945", "N 1.560 6.217 2.836", "N -2.363 4.827 2.836", "N 0.803 2.125 2.836", "N 0.000 4.389 0.945", "N 3.801 2.195 2.836"]}}, "gaps_there_on_HSE06's_mesh_eV": {"HSE06": 1.12, "r2SCAN": 0.26}, "run_times": ["r²SCAN relaxation of the crystal, in VASP (14 atoms): 576 s on 32 vCPUs (AMD EPYC).", "r²SCAN relaxations along the path, in VASP (14 atoms): 1,592 s on 32 vCPUs (AMD EPYC).", "r²SCAN single point at the peak, and a trial of moments, in VASP (14 atoms): 186 s on 32 vCPUs (AMD EPYC).", "HSE06 single point at the peak, in VASP (14 atoms): 533 s on 32 vCPUs (Intel Xeon).", "r²SCAN single point at the peak, in VASP (14 atoms): 30 s on 32 vCPUs (Intel Xeon).", "r²SCAN phonons and stiffness of the unstrained crystal, in VASP (28 atoms): 2,872 s on 32 vCPUs (AMD EPYC).", "r²SCAN phonons and stiffness of the strained crystal, in VASP (28 atoms): 2,997 s on 32 vCPUs (AMD EPYC).", "PBEsol relaxation of the crystal, in VASP (14 atoms): 115 s on 32 vCPUs (AMD EPYC).", "PBEsol relaxations along the path, in VASP (14 atoms): 466 s on 32 vCPUs (Intel Xeon).", "RPBE relaxation of the crystal, in VASP (14 atoms): 133 s on 32 vCPUs (AMD EPYC).", "RPBE relaxations along the path, in VASP (14 atoms): 609 s on 32 vCPUs (AMD EPYC)."]}